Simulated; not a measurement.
{"material": "F-43m GaAs(110) on R-3 CaPtF₆(01-12)", "family": "junctions of semiconductors and insulators", "design": {"substrate": "CaPtF6", "film": "GaAs", "fit": 1}, "method": "One abrupt interface between two stoichiometric slabs in vacuum, at 0 K, with the film strained to the substrate. Indices are on the axes of each space group's standard setting. Each crystal was relaxed beforehand in r²SCAN+rVV10 in VASP. The learned potential PET-MAD ranked its faces and endings, and with D3 chose the arrangement, and but for magnetic metals and some other magnets set the film's thinning and inner displacements and each slab's far face, which DFT holds as they are. r²SCAN+rVV10 in our DFT code (PAW, 480 eV, dipole correction) relaxed up to 6 Å on each side of the interface, and the same atoms of each slab alone, for up to three pairs of endings. The values are those of the pair with the highest work of separation less the cost of its two cuts, which is the potential's less what the bare slabs gain in DFT. Band edges are those of the unstrained bulk crystals in HSE06, plus any spin–orbit shift from r²SCAN in VASP, lined up by the atoms' potentials in each slab's middle, and followed to the interface along any field there.", "check_against_measurements": {"summary": "The valence offsets were compared with published measurements on 103 pairs, whatever face was measured, and the conduction offsets on 40, many of them derived from measured gaps. They were 0.91 and 0.93 eV off (root mean square). Half of the valence offsets were within 0.38 eV, but 19 missed by over 1 eV, and the worst by 3.9 eV. Sorted afterwards, those with a face that is said to be made neutral by a partly filled plane, or with a warning of a field, did no better than predicting no change, and those with a gap of over 6 eV were about 1.2 eV off. The work and the dipole are unchecked. About a fifth of the library was added after this comparison: most of its magnets, ordered alloys and semimetals, every crystal of over 24 atoms, and those with Pr, Nd or a noble gas.", "properties": {"valence offset": {"bar": "missed, with a mean error in a change of 0.92 eV, against a bar of 0.35 and 1.76 for predicting no change", "least_change_taken_as_resolved": "0.95 eV"}, "conduction offset": {"bar": "missed, with a mean error in a change of 0.70 eV, against a bar of 0.35 and 1.42 for predicting no change", "least_change_taken_as_resolved": "0.95 eV"}}}, "known_limit": "Our DFT code often warns that a k-mesh, which is shifted off Γ, lacks the crystal's symmetry. For 107 bulk crystals with that warning, the HSE06 gaps were within 0.1 eV of VASP's. Its effect on the slabs is untested.", "warnings": ["Nothing tests how far the two crystals would react in time, or whether this interface could be grown. Other faces, endings or oxygen contents can give very different values."], "caution": "Some of these results are doubtful; see the notes after them.", "substrate": {"formula": "CaPtF6", "space_group": "R-3", "lattice_lengths_A": [5.068, 5.068, 14.946], "face": "(01-12)", "cells_in_the_ending": 1, "outer_planes_before_relaxing": "F, F₂ at 1.1 Å, CaPt at 1.7 Å, F₂ at 2.4 Å", "on_the_relaxed_bare_face": "each element's outermost atom lies at a depth of 0.0 Å for F, 1.7 Å for Pt and 1.7 Å for Ca", "hse06_gap_eV": 4.65, "r2scan_rvv10_gap_without_spin_orbit_coupling_eV": 3.16, "spin_orbit_coupling_included": true, "bare_ionisation_energy_eV": 9.03, "bare_electron_affinity_eV": 4.39}, "film": {"formula": "GaAs", "space_group": "F-43m", "lattice_lengths_A": [5.65, 5.65, 5.65], "face": "(110)", "cells_in_the_ending": 1, "outer_planes_before_relaxing": "GaAs, GaAs at 2.0 Å", "on_the_relaxed_bare_face": "each element's outermost atom lies at a depth of 0.0 Å for As and 0.7 Å for Ga", "note": "The lattice lengths are the unstrained crystal's, and the bare levels the strained film's.", "hse06_gap_eV": 1.31, "r2scan_rvv10_gap_without_spin_orbit_coupling_eV": 1.02, "spin_orbit_coupling_included": true, "bare_ionisation_energy_eV": 5.13, "bare_electron_affinity_eV": 3.82}, "fit": "4 cells of GaAs(110) on 3 of CaPtF₆(01-12), with [001] along [01-1-1], in 87.8 Å² and 216 atoms; the film is strained by +2.3% and −4.9% in the plane and +0.1% along its normal", "values": {"valence_offset_eV": 3.93, "conduction_offset_eV": 0.59, "work_of_separation_J_per_m2": 0.46, "shortest_distance_across_A": 2.07, "interface_dipole_eV": 0.02, "alignment": "staggered (type II), with the lower conduction edge in CaPtF₆ and the higher valence edge in GaAs"}, "standard_errors": {}, "definitions": {"valence_offset_eV": "The film's valence edge less the substrate's.", "conduction_offset_eV": "The film's conduction edge less the substrate's.", "work_of_separation_J_per_m2": "The energy to part the interface into two relaxed slabs, with the film still strained.", "shortest_distance_across_A": "The shortest distance between an atom of the substrate and one of the film.", "interface_dipole_eV": "How far joining raises the film's levels against the substrate's, from where a common vacuum level puts them."}, "search": ["the learned potential PET-MAD, with D3's dispersion, relaxed 32 placings, and has a work of separation of 0.76 J/m² for this one", "CaPtF₆ ends, before relaxing and in one cell of its face, in F, F₂ at 1.1 Å, CaPt at 1.7 Å, F₂ at 2.4 Å", "GaAs ends, before relaxing and in one cell of its face, in GaAs, GaAs at 2.0 Å"], "other_endings": [], "bonding": "shortest distance across 2.07 Å (Ga–F, the film's atom first); contacts within 1.17 times their covalent radii and 0.7 Å of both atoms' shortest: Ga–F 2.3 per nm² at 2.07–2.08 Å, As–Ca 3.4 per nm² at 3.09–3.45 Å", "structure": {"cell_A": [[0.0, 5.777, 0.0], [-15.203, 0.0, 0.0], [0.0, 0.0, 56.0]], "symbols": "F F F Ca Pt F F F F F F Ca Pt F F F F F F Ca Pt F F F F F F Ca Pt F F F F F F Ca Pt F F F F F F Ca Pt F F F F F F Ca Pt F F F F F F Ca Pt F F F F F F Ca Pt F F F F F F Ca Pt F F F F F F Ca Pt F F F F F F Ca Pt F F F F F F Ca Pt F F F F F F Ca Pt F F F F F F Ca Pt F F F Ga As Ga As Ga As Ga As Ga As Ga As Ga As Ga As Ga As Ga As Ga As Ga As Ga As Ga As Ga As Ga As Ga As Ga As Ga As Ga As Ga As Ga As Ga As Ga As Ga As Ga As Ga As Ga As Ga As Ga As Ga As Ga As Ga As Ga As Ga As Ga As Ga As Ga As Ga As Ga As Ga As Ga As Ga As Ga As Ga As Ga As Ga As Ga As", "substrate_atoms": 120, "positions_from_the_learned_potential_A": [[-6.67, 0.22, 6.81], [-9.07, 0.81, 7.88], [-8.25, 3.91, 7.83], [-9.99, 2.68, 8.6], [-7.51, 5.6, 8.47], [-6.79, 1.51, 9.12], [-5.95, 4.61, 9.06], [-8.35, 5.18, 10.21], [-9.25, 2.33, 10.64], [-6.61, 2.97, 11.67], [-5.78, 0.3, 11.71], [-7.6, 4.89, 12.34], [-10.14, 2.0, 12.34], [-9.43, 3.7, 12.95], [-8.57, 1.04, 12.99], [-5.92, 1.67, 14.05], [-6.75, 4.55, 14.4], [-9.17, 5.18, 15.46], [-8.31, 2.52, 15.5], [-10.14, 1.33, 16.12], [-7.6, 4.22, 16.12], [-6.89, 0.15, 16.74], [-6.04, 3.27, 16.78], [-8.46, 3.89, 17.84], [-9.28, 1.0, 18.19], [-6.63, 1.62, 19.24], [-5.78, 4.74, 19.29], [-7.59, 3.56, 19.88], [-10.15, 0.66, 19.89], [-9.35, 2.3, 20.6], [-8.65, 5.46, 20.73], [-5.97, 0.32, 21.61], [-6.38, 3.11, 21.95], [-8.52, 3.97, 23.22], [-7.68, 1.25, 23.55], [-9.51, 0.18, 23.09], [-6.92, 3.01, 23.8], [-6.09, 4.74, 24.07], [-5.31, 2.03, 24.32], [-7.64, 3.0, 25.69], [-1.6, 0.22, 6.81], [-4.0, 0.81, 7.88], [-3.18, 3.91, 7.83], [-4.93, 2.68, 8.6], [-2.44, 5.6, 8.47], [-1.72, 1.51, 9.12], [-0.89, 4.61, 9.06], [-3.29, 5.18, 10.21], [-4.18, 2.33, 10.64], [-1.55, 2.97, 11.67], [-0.71, 0.3, 11.71], [-2.53, 4.89, 12.34], [-5.07, 2.0, 12.34], [-4.36, 3.7, 12.95], [-3.5, 1.04, 12.99], [-0.86, 1.67, 14.05], [-1.68, 4.55, 14.4], [-4.1, 5.18, 15.46], [-3.24, 2.52, 15.5], [-5.07, 1.33, 16.12], [-2.53, 4.22, 16.12], [-1.83, 0.15, 16.74], [-0.97, 3.27, 16.78], [-3.39, 3.89, 17.84], [-4.21, 1.0, 18.19], [-1.56, 1.62, 19.24], [-0.71, 4.74, 19.29], [-2.55, 3.57, 19.85], [-5.08, 0.66, 19.9], [-4.28, 2.31, 20.6], [-3.59, 5.46, 20.77], [-0.94, 0.35, 21.6], [-1.71, 3.29, 21.97], [-3.38, 4.11, 23.87], [-2.6, 1.4, 23.69], [-4.41, 0.2, 23.2], [-1.7, 3.12, 23.89], [-0.83, 4.82, 24.16], [-0.05, 2.08, 23.98], [-1.59, 3.0, 25.87], [-11.74, 0.22, 6.81], [-14.14, 0.81, 7.88], [-13.32, 3.91, 7.83], [-15.06, 2.68, 8.6], [-12.58, 5.6, 8.47], [-11.85, 1.51, 9.12], [-11.02, 4.61, 9.06], [-13.42, 5.18, 10.21], [-14.32, 2.33, 10.64], [-11.68, 2.97, 11.67], [-10.84, 0.3, 11.71], [-12.67, 4.89, 12.34], [-15.2, 2.0, 12.34], [-14.49, 3.7, 12.95], [-13.64, 1.04, 12.99], [-10.99, 1.67, 14.05], [-11.81, 4.55, 14.4], [-14.23, 5.18, 15.46], [-13.38, 2.52, 15.5], [-15.2, 1.33, 16.12], [-12.67, 4.22, 16.12], [-11.96, 0.15, 16.74], [-11.1, 3.27, 16.78], [-13.52, 3.89, 17.84], [-14.35, 1.0, 18.19], [-11.7, 1.62, 19.24], [-10.84, 4.74, 19.29], [-12.68, 3.55, 19.85], [-0.02, 0.67, 19.9], [-14.46, 2.33, 20.62], [-13.72, 5.46, 20.74], [-11.1, 0.32, 21.56], [-11.52, 3.16, 21.86], [-13.53, 3.98, 23.33], [-12.63, 1.28, 23.53], [-14.47, 0.19, 23.06], [-11.88, 3.05, 23.76], [-11.12, 4.8, 24.08], [-10.23, 2.1, 24.14], [-12.26, 3.04, 25.71], [-14.03, 4.44, 48.49], [-12.13, 3.19, 49.19], [-12.13, 1.98, 47.04], [-14.03, 0.49, 46.92], [-14.03, 4.83, 44.93], [-12.13, 3.34, 44.96], [-12.13, 1.96, 42.95], [-14.03, 0.48, 42.95], [-14.03, 4.85, 40.95], [-12.13, 3.37, 40.95], [-12.13, 1.96, 38.95], [-14.03, 0.48, 38.95], [-14.03, 4.85, 36.95], [-12.13, 3.37, 36.95], [-12.13, 1.96, 34.95], [-14.03, 0.48, 34.95], [-14.03, 4.85, 32.95], [-12.13, 3.37, 32.95], [-12.13, 1.97, 30.92], [-14.02, 0.44, 30.91], [-14.04, 4.87, 28.78], [-12.13, 3.39, 28.94], [-12.13, 1.72, 27.15], [-14.06, 0.35, 26.7], [-2.63, 4.44, 48.49], [-0.73, 3.19, 49.19], [-0.73, 1.98, 47.04], [-2.63, 0.49, 46.92], [-2.63, 4.83, 44.93], [-0.73, 3.34, 44.96], [-0.73, 1.96, 42.95], [-2.63, 0.48, 42.95], [-2.63, 4.85, 40.95], [-0.73, 3.37, 40.95], [-0.73, 1.96, 38.95], [-2.63, 0.48, 38.95], [-2.63, 4.85, 36.95], [-0.73, 3.37, 36.95], [-0.73, 1.96, 34.95], [-2.63, 0.48, 34.95], [-2.63, 4.85, 32.95], [-0.73, 3.37, 32.95], [-0.7, 1.94, 30.95], [-2.61, 0.45, 30.96], [-2.62, 4.83, 28.9], [-0.72, 3.35, 28.98], [-0.82, 1.68, 27.19], [-2.68, 0.22, 26.8], [-6.43, 4.44, 48.49], [-4.53, 3.19, 49.19], [-4.53, 1.98, 47.04], [-6.43, 0.49, 46.92], [-6.43, 4.83, 44.93], [-4.53, 3.34, 44.96], [-4.53, 1.96, 42.95], [-6.43, 0.48, 42.95], [-6.43, 4.85, 40.95], [-4.53, 3.37, 40.95], [-4.53, 1.96, 38.95], [-6.43, 0.48, 38.95], [-6.43, 4.85, 36.95], [-4.53, 3.37, 36.95], [-4.53, 1.96, 34.95], [-6.43, 0.48, 34.95], [-6.43, 4.85, 32.95], [-4.53, 3.37, 32.95], [-4.52, 1.92, 30.98], [-6.44, 0.46, 30.98], [-6.45, 4.86, 28.94], [-4.54, 3.37, 29.03], [-4.53, 1.53, 27.47], [-6.41, 0.25, 26.84], [-10.23, 4.44, 48.49], [-8.33, 3.19, 49.19], [-8.33, 1.98, 47.04], [-10.23, 0.49, 46.92], [-10.23, 4.83, 44.93], [-8.33, 3.34, 44.96], [-8.33, 1.96, 42.95], [-10.23, 0.48, 42.95], [-10.23, 4.85, 40.95], [-8.33, 3.37, 40.95], [-8.33, 1.96, 38.95], [-10.23, 0.48, 38.95], [-10.23, 4.85, 36.95], [-8.33, 3.37, 36.95], [-8.33, 1.96, 34.95], [-10.23, 0.48, 34.95], [-10.23, 4.85, 32.95], [-8.33, 3.37, 32.95], [-8.35, 1.95, 30.94], [-10.24, 0.45, 30.93], [-10.22, 4.9, 28.8], [-8.34, 3.38, 28.98], [-8.23, 1.77, 27.16], [-10.17, 0.39, 26.72]], "relaxed_positions_A": [[-6.67, 0.22, 6.81], [-9.07, 0.81, 7.88], [-8.25, 3.91, 7.83], [-9.99, 2.68, 8.6], [-7.51, 5.6, 8.47], [-6.79, 1.51, 9.12], [-5.95, 4.61, 9.06], [-8.35, 5.18, 10.21], [-9.25, 2.33, 10.64], [-6.61, 2.97, 11.67], [-5.78, 0.3, 11.71], [-7.6, 4.89, 12.34], [-10.14, 2.0, 12.34], [-9.43, 3.7, 12.95], [-8.57, 1.04, 12.99], [-5.92, 1.67, 14.05], [-6.75, 4.55, 14.4], [-9.17, 5.18, 15.46], [-8.31, 2.52, 15.5], [-10.14, 1.33, 16.12], [-7.6, 4.22, 16.12], [-6.89, 0.15, 16.74], [-6.04, 3.27, 16.78], [-8.46, 3.89, 17.84], [-9.28, 1.0, 18.19], [-6.63, 1.62, 19.24], [-5.78, 4.74, 19.29], [-7.59, 3.55, 19.91], [-10.12, 0.66, 19.89], [-9.38, 2.34, 20.52], [-8.56, 5.5, 20.54], [-5.81, 0.33, 21.66], [-6.59, 3.13, 21.89], [-8.92, 3.97, 23.02], [-8.08, 1.26, 23.29], [-9.92, 0.11, 23.63], [-7.35, 3.01, 23.69], [-6.59, 4.75, 24.05], [-5.72, 2.12, 24.31], [-8.19, 2.98, 25.5], [-1.6, 0.22, 6.81], [-4.0, 0.81, 7.88], [-3.18, 3.91, 7.83], [-4.93, 2.68, 8.6], [-2.44, 5.6, 8.47], [-1.72, 1.51, 9.12], [-0.89, 4.61, 9.06], [-3.29, 5.18, 10.21], [-4.18, 2.33, 10.64], [-1.55, 2.97, 11.67], [-0.71, 0.3, 11.71], [-2.53, 4.89, 12.34], [-5.07, 2.0, 12.34], [-4.36, 3.7, 12.95], [-3.5, 1.04, 12.99], [-0.86, 1.67, 14.05], [-1.68, 4.55, 14.4], [-4.1, 5.18, 15.46], [-3.24, 2.52, 15.5], [-5.07, 1.33, 16.12], [-2.53, 4.22, 16.12], [-1.83, 0.15, 16.74], [-0.97, 3.27, 16.78], [-3.39, 3.89, 17.84], [-4.21, 1.0, 18.19], [-1.56, 1.62, 19.24], [-0.71, 4.74, 19.29], [-2.53, 3.55, 19.88], [-5.06, 0.66, 19.91], [-4.32, 2.34, 20.54], [-3.51, 5.49, 20.58], [-0.8, 0.34, 21.63], [-1.66, 3.25, 21.89], [-3.68, 4.0, 23.48], [-2.89, 1.34, 23.39], [-4.76, 0.17, 23.7], [-2.02, 3.04, 23.79], [-1.19, 4.73, 24.21], [-0.38, 2.05, 24.12], [-2.26, 2.87, 25.71], [-11.74, 0.22, 6.81], [-14.14, 0.81, 7.88], [-13.32, 3.91, 7.83], [-15.06, 2.68, 8.6], [-12.58, 5.6, 8.47], [-11.85, 1.51, 9.12], [-11.02, 4.61, 9.06], [-13.42, 5.18, 10.21], [-14.32, 2.33, 10.64], [-11.68, 2.97, 11.67], [-10.84, 0.3, 11.71], [-12.67, 4.89, 12.34], [-15.2, 2.0, 12.34], [-14.49, 3.7, 12.95], [-13.64, 1.04, 12.99], [-10.99, 1.67, 14.05], [-11.81, 4.55, 14.4], [-14.23, 5.18, 15.46], [-13.38, 2.52, 15.5], [-15.2, 1.33, 16.12], [-12.67, 4.22, 16.12], [-11.96, 0.15, 16.74], [-11.1, 3.27, 16.78], [-13.52, 3.89, 17.84], [-14.35, 1.0, 18.19], [-11.7, 1.62, 19.24], [-10.84, 4.74, 19.29], [-12.68, 3.56, 19.87], [0.0, 0.66, 19.9], [-14.46, 2.34, 20.54], [-13.65, 5.49, 20.61], [-10.91, 0.33, 21.63], [-11.6, 3.28, 21.82], [-13.94, 3.83, 22.94], [-12.85, 1.25, 23.09], [-14.68, 0.09, 23.46], [-12.3, 3.03, 23.61], [-11.82, 4.83, 24.13], [-10.65, 2.22, 24.2], [-12.98, 2.83, 25.44], [-14.34, 4.37, 48.38], [-12.44, 3.13, 49.08], [-12.43, 1.91, 46.92], [-14.33, 0.42, 46.81], [-14.33, 4.77, 44.81], [-12.43, 3.27, 44.85], [-12.43, 1.89, 42.83], [-14.33, 0.41, 42.83], [-14.33, 4.78, 40.83], [-12.43, 3.3, 40.83], [-12.43, 1.89, 38.83], [-14.33, 0.41, 38.83], [-14.33, 4.78, 36.84], [-12.43, 3.3, 36.83], [-12.43, 1.89, 34.84], [-14.33, 0.41, 34.84], [-14.33, 4.78, 32.84], [-12.43, 3.3, 32.84], [-12.43, 1.91, 30.82], [-14.32, 0.38, 30.79], [-14.36, 4.79, 28.71], [-12.43, 3.33, 28.81], [-12.48, 1.65, 27.06], [-14.39, 0.27, 26.62], [-2.93, 4.37, 48.38], [-1.03, 3.13, 49.08], [-1.03, 1.91, 46.92], [-2.93, 0.42, 46.81], [-2.93, 4.77, 44.81], [-1.03, 3.27, 44.85], [-1.03, 1.89, 42.83], [-2.93, 0.41, 42.83], [-2.93, 4.78, 40.83], [-1.03, 3.3, 40.83], [-1.03, 1.89, 38.83], [-2.93, 0.41, 38.83], [-2.93, 4.78, 36.84], [-1.03, 3.3, 36.83], [-1.03, 1.89, 34.84], [-2.93, 0.41, 34.84], [-2.93, 4.78, 32.84], [-1.03, 3.3, 32.84], [-1.01, 1.88, 30.85], [-2.91, 0.39, 30.83], [-2.93, 4.75, 28.81], [-1.04, 3.27, 28.84], [-1.16, 1.57, 27.1], [-3.03, 0.15, 26.69], [-6.73, 4.37, 48.38], [-4.83, 3.13, 49.08], [-4.83, 1.91, 46.92], [-6.73, 0.42, 46.81], [-6.73, 4.77, 44.81], [-4.83, 3.27, 44.85], [-4.83, 1.89, 42.83], [-6.73, 0.41, 42.83], [-6.73, 4.78, 40.83], [-4.83, 3.3, 40.83], [-4.83, 1.89, 38.83], [-6.73, 0.41, 38.83], [-6.73, 4.78, 36.84], [-4.83, 3.3, 36.83], [-4.83, 1.89, 34.84], [-6.73, 0.41, 34.84], [-6.73, 4.78, 32.84], [-4.83, 3.3, 32.84], [-4.82, 1.86, 30.89], [-6.74, 0.41, 30.86], [-6.74, 4.82, 28.83], [-4.85, 3.32, 28.94], [-4.84, 1.5, 27.4], [-6.72, 0.24, 26.74], [-10.53, 4.37, 48.38], [-8.63, 3.13, 49.08], [-8.63, 1.91, 46.92], [-10.53, 0.42, 46.81], [-10.53, 4.77, 44.81], [-8.63, 3.27, 44.85], [-8.63, 1.89, 42.83], [-10.53, 0.41, 42.83], [-10.53, 4.78, 40.83], [-8.63, 3.3, 40.83], [-8.63, 1.89, 38.83], [-10.53, 0.41, 38.83], [-10.53, 4.78, 36.84], [-8.63, 3.3, 36.83], [-8.63, 1.89, 34.84], [-10.53, 0.41, 34.84], [-10.53, 4.78, 32.84], [-8.63, 3.3, 32.84], [-8.65, 1.89, 30.85], [-10.54, 0.4, 30.81], [-10.52, 4.84, 28.73], [-8.64, 3.34, 28.89], [-8.55, 1.72, 27.12], [-10.48, 0.37, 26.66]], "largest_force_eV_per_A": 0.07}, "notes_on_the_results": {"warnings": ["The slab of CaPtF₆ carries a field, by which its levels are put 0.12 eV lower at the interface than in its middle. The values are less sure for that.", "The joined cell has rearranged, moving an atom of F in CaPtF₆ by 1.2 Å, and another search could end elsewhere.", "Alone, the slab of CaPtF₆ has rearranged, moving an atom of F by 1.4 Å. Its bare levels are that slab's, and the work is measured against it."]}, "run_times": ["structure search with the learned potential PET-MAD and D3 (216 atoms): 438 s on 16 vCPUs (Intel Xeon).", "r²SCAN+rVV10 potentials and edges of a bulk crystal in our DFT code, 2 runs (2 to 8 atoms): 9 to 10 s each on 16 vCPUs (Intel Xeon).", "HSE06 band edges of a bulk crystal in our DFT code, 2 runs (2 to 8 atoms): 7 to 11 s each on 16 vCPUs (AMD EPYC, Intel Xeon).", "r²SCAN+rVV10 relaxation of a slab in our DFT code, 4 runs (96 to 216 atoms): 71 to 3,752 s each on 16 vCPUs (AMD EPYC, Intel Xeon).", "r²SCAN+rVV10 single point of a slab in our DFT code, 3 runs (96 to 216 atoms): 89 to 777 s each on 16 vCPUs (Intel Xeon)."]}